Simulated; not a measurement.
{"formula": "LaMnRuC2", "space_group": "I-4m2", "property": "orbital make-up of the electronic states", "method": {"name": "r²SCAN, with Löwdin's projections of the states", "program": "our DFT code", "known_error": "In our tests on 61 crystals, our DFT code and VASP agreed within 0.05 eV on a centre and 1 point on a share nine times in ten, but another choice of orbitals often changes a share by 10 to 60% of itself, and typically moves a centre by 0.1 eV, or by 0.3 for an early metal's d and 0.7 for a metal's p."}, "notes": ["Our DFT code projects the states on free atoms' orbitals, made orthogonal by Löwdin's method, and our own script averages over energy, so counts and shares are approximate.", "A shell's centre is the mean energy of the middle 80% of its filled states, over all its element's atoms, and its marks are the means around their 10% and 90% points. Its count includes its share of the bonds, so a formally empty shell has one too.", "Energies are from the Fermi level, and states are counted down to −12 eV, or −17 for La 5d and C 2p. A shell may have gaps between its marks, so its centre is a mean and needn't be a level. Weight in a distant band can pull a mark far out, and the centre too.", "Densities of states are of both spins, and are converged to about 5%, except beside narrow peaks and in dips. Those at the Fermi level are averaged over about 0.1 eV, so beside a steep edge they take in its tail.", "The rest of the states lies in shells that aren't named, such as most elements' outer s, or in no orbital, as between the atoms. Most metals' empty p shells aren't projected on, so their neighbours' counts and shares take in part of that weight.", "The d shell of La is wide enough to take in part of the neighbours' states, so its weight in the filled states and at the Fermi level can be too high.", "The f shell of La is empty in the free atom, so its count is mixed in from other states, and its weight in the filled states and at the Fermi level depends much on the projection.", "The remaining notes are on the crystal's structure and ground state.", "r²SCAN can give a metal moments that are too large, or that the real one lacks, and can choose the wrong order."], "structure": {"cell": {"a": 3.57, "c": 10.946}, "sites": [["La", "2a", 0, 0, 0], ["Mn", "2c", 0, 0.5, 0.25], ["Ru", "2d", 0, 0.5, 0.75], ["C", "4e", 0, 0, 0.3455]], "relaxed_in": "r²SCAN", "starting_structure": "a guess, made by putting other elements into a known structure and scaling its cell"}, "values": {"filled_shells": {"La 5d": {"electrons_per_atom": 2.0, "centre_eV": -3.08, "lower_mark_eV": null, "upper_mark_eV": -0.6}, "La 4f": {"electrons_per_atom": 0.2, "centre_eV": -2.05, "lower_mark_eV": -5.8, "upper_mark_eV": -0.3}, "Mn 3d": {"electrons_per_atom": 5.6, "centre_eV": -3.07, "lower_mark_eV": -5.7, "upper_mark_eV": -1.1}, "Ru 4d": {"electrons_per_atom": 7.0, "centre_eV": -3.87, "lower_mark_eV": -7.2, "upper_mark_eV": -1.1}, "C 2p": {"electrons_per_atom": 3.2, "centre_eV": -4.3, "lower_mark_eV": -6.2, "upper_mark_eV": -1.6}}, "states_at_the_fermi_level_per_eV_per_atom": 0.44, "mean_states_per_eV_per_atom_in_ranges_from_the_fermi_level": {"−1.5 to 0 eV": 0.5, "−0.3 to 0 eV": 0.3, "0 to 0.3 eV": 0.56, "0 to 1.5 eV": 0.7}, "shares_at_the_fermi_level_percent": {"Mn 3d": 28, "La 5d": 22, "Ru 4d": 21, "C 2p": 17, "La 4f": 5, "the rest": 6}, "states_at_the_fermi_level_per_eV_per_atom_of_its_element": {"La 5d": 0.49, "La 4f": 0.12, "Mn 3d": 0.63, "Ru 4d": 0.47, "C 2p": 0.19}}, "ground_state": {"method": "r²SCAN", "program": "our DFT code", "energy_above_hull_meV_per_atom": 150, "magnetic_order": "ferromagnetic"}, "notes_on_the_results": {"notes": ["Part of La 5d lies far down, among the s bands, which pull its lower mark down to −8.8 eV, so that isn't given as a value.", "Within 1.5 eV of the Fermi level the density of states, per eV and atom and averaged over about 0.1 eV, is highest (1.17) at +1.35 eV. Within 1.5 eV of the Fermi level it is lowest (0.25) at −0.30 eV."]}, "run_times": {"this_property": ["Our DFT code, r²SCAN single point with density of states (5 atoms, 11×11×11 k-mesh, 19×19×19 k-mesh for the density of states, spin-polarised): 41 s on 16 vCPUs (AMD EPYC)."]}}